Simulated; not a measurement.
{"series": "Adsorption of NHx on GaN(0001), with three Cl for every four top Ga atoms", "what_changes": "the number of H", "about": "These values are gathered from the members' own records, and the series may have further members that aren't given here. A pair of members is compared in the methods that have both. The methods disagree on it if two put it in opposite orders, each by more than any stated margin, and it's otherwise too close to tell if one is within that margin. Signs are counted likewise. A percentage is null where the mean size is within the margin. Agreement between methods doesn't show that they're right.", "quantities": [{"quantity": "adsorption energy, in eV", "methods_and_checks": ["Plane-wave PAW DFT, with one adsorbate in a periodic slab's cell. A learned potential proposed the poses, r²SCAN+rVV10 relaxed the best, and the other functionals took its lowest structure, which they relaxed again on metals and left as it was elsewhere, so another form may be lower in them. Each value is for the lowest structure found in which the adsorbate stays whole, counted from the clean slab and the free adsorbate, and is negative for binding. A member that reacted in every start, or in effect in its lowest structure, is missing. Reactions weren't searched for and no barrier was calculated, so a member with no remark on a lower product may be only metastable too. Members can also differ in their cell, as each one's coverage shows, and unlike surfaces in their slab's thickness and in how fully they're ended."], "members": [{"member": "N", "note": "1.0 per nm²; N bonded to the surface's N at 1.35 Å, with 2 Ga–N bonds of the slab opened, reaching below the outermost atoms; the search also met a lower product of a reaction, at -1.76 eV in r²SCAN+rVV10; its class is unchecked against measurements", "r²SCAN+rVV10": -1.71, "rev-vdW-DF2": -1.95, "RPBE-D3": -1.7, "HSE06-D3": -1.72, "ωB97M-V": -1.55}, {"member": "NH2", "note": "1.0 per nm²; N bonded to the surface's Ga at 1.93 Å, hydrogen-bonded; its class is unchecked against measurements; its own record has a doubt", "r²SCAN+rVV10": -1.61, "rev-vdW-DF2": -1.56, "RPBE-D3": -1.45, "HSE06-D3": -1.56, "ωB97M-V": -1.51}, {"member": "NH3", "note": "1.0 per nm²; N bonded to the surface's Ga at 1.98 Å, hydrogen-bonded; the search also met a lower product of a reaction, at -1.49 eV in r²SCAN+rVV10; its class is unchecked against measurements; its own record has a doubt", "r²SCAN+rVV10": -1.41, "rev-vdW-DF2": -1.17, "RPBE-D3": -1.13, "HSE06-D3": -1.48, "ωB97M-V": -1.44}], "agreement": {"margin": 0.05, "all methods": {"on_each_member's_sign": {"agree": 3, "disagree": 0}, "on_each_pair's_order": {"agree": 2, "disagree": 0, "too_close_to_tell": 1}}, "rev-vdW-DF2 against r²SCAN+rVV10": {"on_each_member's_sign": {"agree": 3, "disagree": 0}, "on_each_pair's_order": {"agree": 3, "disagree": 0}, "mean_difference": 0.0167, "mean_absolute_difference_as_percent_of_the_mean_size": 11.2, "mean_absolute_difference_in_changes_between_members_as_percent_of_their_mean_size": 160.0}, "RPBE-D3 against r²SCAN+rVV10": {"on_each_member's_sign": {"agree": 3, "disagree": 0}, "on_each_pair's_order": {"agree": 3, "disagree": 0}, "mean_difference": 0.15, "mean_absolute_difference_as_percent_of_the_mean_size": 9.5, "mean_absolute_difference_in_changes_between_members_as_percent_of_their_mean_size": 90.0}, "HSE06-D3 against r²SCAN+rVV10": {"on_each_member's_sign": {"agree": 3, "disagree": 0}, "on_each_pair's_order": {"agree": 3, "disagree": 0}, "mean_difference": -0.01, "mean_absolute_difference_as_percent_of_the_mean_size": 2.7, "mean_absolute_difference_in_changes_between_members_as_percent_of_their_mean_size": 40.0}, "ωB97M-V against r²SCAN+rVV10": {"on_each_member's_sign": {"agree": 3, "disagree": 0}, "on_each_pair's_order": {"agree": 2, "disagree": 0, "too_close_to_tell": 1}, "mean_difference": 0.0767, "mean_absolute_difference_as_percent_of_the_mean_size": 6.1, "mean_absolute_difference_in_changes_between_members_as_percent_of_their_mean_size": 63.3}}}]}